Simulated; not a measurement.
{"film": "amorphous Ga–Zn oxide (Ga:Zn = 1:1)", "defect": "one F in place of an O", "series": "F atoms in place of O in amorphous Ga–Zn oxide (Ga:Zn = 1:1), from site to site", "method": "Plane-wave PAW DFT in our DFT code, at the one k-point (¼, ¼, ¼) and at the film's own fixed lattice. r²SCAN found the structures, with the middle of a smooth cutoff at 330 eV in the searches and then at 540 eV. HSE06, DD-PBE0 and HISS are single points at those structures, at 510 eV. DD-PBE0 has 1/ε∞ = 0.306 of exact exchange, by the film's calculated ε∞, and HISS is a double range-separated hybrid. An even number of electrons was relaxed without spin, and then tested for a lower magnetic state in r²SCAN, but not in the hybrids. \"HSE06, relaxed\" is no single point, but has each structure converged again in HSE06. At each charge DFT relaxed starting structures about the site. Where a first round of those gave a form of the wanted sort, with an even number of electrons, a learned potential proposed more. The lowest form of that sort was taken, which needn't be the lowest in the cell. Where hops were searched, it then settled, step by step, into any lower minimum that it reaches with its charge kept, either over less than 0.2 eV or, if that minimum is no hop away, by a way no higher than its lowest hop. The film wasn't annealed about it. At +1 it's the ion F⁻ at the chosen O's site, or within 2.5 Å of it. At −1, r²SCAN searched for a form that traps two further electrons on metals, of which one lies within 4.2 Å of that site or of the ion. Where there is none, or the level (+1/−1) lies over the conduction edge, it's a shallow donor as far as this search shows, and any such trap is at most metastable. Its starts had the ion at or beside its site, so that form and level are for an ion that has had no time to diffuse away. Parting into a neutral vacancy and a distant ion is often lower, and is estimated apart, where both were calculated. That adds the vacancy's formation energy to that of the added ion that is its cell's lowest in r²SCAN, with no interaction or barrier. Charge 0 wasn't searched, since all three traps of one electron that we tested gave it to the band in a larger cell. A hop moves the defect by over 1.5 Å, or changes which anions are bonded to each other. It keeps its charge all the way, and in r²SCAN has a barrier back of at least 0.15 eV. Ways on which the charge leaves for a band weren't aimed at, and don't count. A move of under 2.5 Å counts only if the ion both loses a metal and gains one. Changing places with an O was hardly searched. A hop may only cross the void that it's in, and leaving that can take several times as much, so the lowest doesn't show how mobile it is. Its hops were aimed at places between the film's atoms. Most leave its own site vacant, though an O may move in. Those by way of a second vacancy, which may be far lower, weren't searched. A hop's barrier is r²SCAN's highest saddle over the start, with no zero-point energy or correction for images. Where it has several, those within 0.1 eV of that one were tested too, and some lower ones, as where its prefactor is large. Its rate adds the waiting time over any of them that lengthens the wait by a quarter or more in some method. An untested one may still be the slowest. A rate is along that one way, and counts no time in any minimum but the start. A hop's end may fall further. A single hop may be undone, so these aren't the activation energies of diffusion. Climbing-image nudged elastic bands (NEBs) ran towards the likeliest neighbouring minima. A saddle was sought at each hump, and any that converged was relaxed down both sides, until saddles, or NEBs with no hump, joined the two ends, or a few rounds had run. The lowest hops found are given, with each sort of end in turn. Rates are from harmonic transition-state theory with quantum modes and no thermal expansion, times Skodje and Truhlar's tunnelling factor for a parabolic barrier. A prefactor is one saddle's rate divided by exp(−barrier/kT), so it includes the zero-point energy, which the barrier leaves out. Every method's rate has r²SCAN's prefactor, in which any other mode within 15 cm⁻¹ of zero counts as 15. The modes are the whole cell's, at the lower cutoff. Structures and charges are r²SCAN's. A way that was still unjoined after a few rounds of NEBs was dropped, unless those put it under every joined hop, in which case more were run. In, Ga and Zn count as bonded to O, F or N within 2.65, 2.35 and 2.5 Å, and to Cl within 0.35 more. Two anions are bonded within 2.1 Å, or 2.3 with Cl. A metal's count of O leaves out an added O₂. Its bond to O is broken or made if it passes that length by 0.15 Å on both sides.", "film's_making": "The film is modelled by 8 cubic, periodic and stoichiometric cells of 162 atoms, with no surface and no hydrogen of their own. A learned potential cooled each from a melt, at 10 K/ps from 1,900 to 700 K, at no pressure. r²SCAN relaxed the cells to zero pressure, though a cube keeps a shear stress of about 1 GPa, and aged them: it put a vacancy (neutral, and +2) or a proton at each O, or a hydride beside each metal atom, relaxed, undid that and relaxed again, and kept any form that was over 0.04 eV lower with no O–O or metal–metal bond. A wider search can still find lower ones. A sputtered or ALD film isn't made so, and its structure may differ.", "known_errors": "At 14 sites of seven such defects in two compositions, r²SCAN's search was repeated with about twice the starts and paths. Two, of F and Cl in an O's place, found lower starts and hadn't ended. Of the others' 14 lowest barriers, eight stayed within 0.05 eV, and six fell, by 3 to 23%, so a lower hop is often missed. Converged again in cells four times as large, in r²SCAN at the lower cutoff, 13 barriers moved by 0.06 eV (root mean square; 4% of their mean), and one of them by about 20%. Another, which moves 26 atoms, didn't converge there. At the same structures, 94 r²SCAN barriers, none of them O₂'s, differed in VASP by 0.05 eV (root mean square; 4% of their mean), and the oxide ion's by 9%. Against the RPA at the same structures, 131 barriers of F, Cl, N₂ and the oxide ion differed by 8% in r²SCAN, 4% in HSE06, 5% in DD-PBE0 and 14% in HISS (root mean squares, over their mean of 1.3 eV). These defects' prefactors weren't tested, and nor was the harmonic approximation.", "lab_check": "We know of no measured barrier or rate that is surely this defect's, so these values are unchecked.", "cell": {"atoms": "Ga36 Zn36 O90", "side_Å": 12.7, "film's_density_g/cm³": 5.17}, "site": "cell 5, site 79 (Ga3), an O that was chosen at random, apart from its cell's others", "charges": [{"charge": "+1", "start": {"it_is": "a fluoride ion", "its_anions": [{"atom": "F", "its_metals_(and_how_many_O_each_has)": "Ga at 1.94 Å (3 O), Ga at 1.95 Å (3 O)", "Bader_charge_e": -0.79}]}, "search": "18 relaxations at neighbouring places, 8 NEBs and 6 saddles, some of which may be the same", "hops": [{"hop": "F moves to another place", "its_move_Å": 1.78, "its_metals": {"kept": "Ga", "lost": "Ga", "gained": "Zn"}, "from_its_site_at_the_start_and_the_end_Å": [0.5, 2.0], "an_O_ends_within_1_Å_of_where_it_was": true, "saddles_on_the_way": 1, "film's_change": {"furthest_move": "O by 2.30 Å", "move_over_0.5_Å": "1 O, 1 F, 1 Ga and 2 Zn", "bonds_broken": "2 Zn–O", "bonds_made": "3 Ga–O"}, "saddle": {"its_unstable_mode_moves_most": "O", "its_anions": [{"atom": "F", "its_metals_(and_how_many_O_each_has)": "Ga at 1.89 Å (3 O), Ga at 2.07 Å (4 O)", "Bader_charge_e": -0.78}], "moving_O's_metals": "Ga at 1.81 Å (4 O), Zn at 1.89 Å (4 O)", "atoms_within_3.5_Å_of_the_moving_O_xyz": "O 0.00 0.00 0.00; Ga -0.54 -1.34 1.09; Zn 0.59 0.09 -1.80; Ga 2.22 0.77 0.80; O 2.26 0.83 -1.04; F 1.33 -2.17 0.73; O -1.25 -0.27 2.42; Zn -2.36 1.67 -0.17; O -1.81 -2.38 0.13; O 1.37 2.16 1.63; O 1.38 -1.76 -2.40; O -3.30 0.08 -0.57; Ga -2.76 -1.53 -1.19; Ga 2.23 -2.43 -0.91; O -1.89 2.49 1.44; O 2.09 -0.09 2.80", "imaginary_wavenumber_cm⁻¹": 148}, "end": {"it_is": "a fluoride ion", "its_anions": [{"atom": "F", "its_metals_(and_how_many_O_each_has)": "Ga at 1.89 Å (4 O), Zn at 2.04 Å (4 O)", "Bader_charge_e": -0.77}]}, "end_over_the_start_eV": {"r²SCAN": -0.03, "HSE06": -0.01, "DD-PBE0": 0.0, "HISS": -0.01, "HSE06, relaxed": -0.01}, "barrier_eV": {"r²SCAN": 0.83, "HSE06": 0.88, "DD-PBE0": 0.9, "HISS": 0.94, "HSE06, relaxed": 0.88}, "barrier's_range_across_methods": {"eV": 0.11, "percent_of_their_mean": 12}, "zero-point_change_eV": -0.01, "rates": {"100 °C": {"prefactor_THz": 4.4, "log10_of_the_rate_per_second": {"r²SCAN": 1.4, "HSE06": 0.8, "DD-PBE0": 0.5, "HISS": 0.0, "HSE06, relaxed": 0.8}, "range_in_decades": 1.4}, "250 °C": {"prefactor_THz": 4.3, "log10_of_the_rate_per_second": {"r²SCAN": 4.6, "HSE06": 4.2, "DD-PBE0": 4.0, "HISS": 3.6, "HSE06, relaxed": 4.2}, "range_in_decades": 1.0}, "400 °C": {"prefactor_THz": 4.2, "log10_of_the_rate_per_second": {"r²SCAN": 6.4, "HSE06": 6.1, "DD-PBE0": 5.9, "HISS": 5.6, "HSE06, relaxed": 6.0}, "range_in_decades": 0.8}}}], "barriers_of_the_other_hops_that_were_found,_in_r²SCAN_at_the_lower_cutoff_eV": [2.55], "notes": ["r²SCAN's search also met a minimum 1.06 eV under the start, with the defect 2.7 Å away and 4 of the atoms moved by over 0.5 Å."]}], "note_on_the_runs": "A run of rough relaxations has up to four, with the time of all and the steps of the longest.", "run_times": ["rough r²SCAN relaxations of a search, in our DFT code, 5 runs (162 atoms): 498 to 771 s each on 4 vCPUs (AMD EPYC, Intel Xeon).", "rough r²SCAN bands, with their saddles and descents, in our DFT code, 8 runs (162 atoms): 468 to 3,002 s each on 4 vCPUs (AMD EPYC, Intel Xeon).", "r²SCAN saddle search and single point, in our DFT code (162 atoms): 417 s on 8 vCPUs (Intel Xeon).", "single points in HSE06, DD-PBE0, HISS, with the search for lower states, in our DFT code, 2 runs (162 atoms): 41 to 53 s each on one H100.", "HSE06 saddle search and single point, in our DFT code (162 atoms): 26 s on one H100.", "r²SCAN relaxation and single point, in our DFT code (162 atoms): 487 s on 8 vCPUs (Intel Xeon).", "HSE06 relaxation and single point, in our DFT code (162 atoms): 21 s on one H100.", "the whole cell's rough r²SCAN force constants, by finite differences, in our DFT code, 2 runs (162 atoms): 206 to 227 s each on one H100."]}